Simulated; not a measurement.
{"formula": "Y2Mo3O12", "space_group": "C2/c", "property": "Bader charges", "method": {"name": "r²SCAN, with Bader's analysis of the density", "program": "our DFT code", "known_error": "In our tests on over 100 crystals, our DFT code's and VASP's mean charges of an element differed by 0.01 e in the median, and by about 0.3 e at most, in perchlorates, where our DFT code's match a calculation with all the electrons."}, "notes": ["Sites are numbered by element in the order of the structure's list, and are given only where an element's atoms differ by 0.05 e or more.", "A Bader charge is not an oxidation state: in a salt it's usually smaller, and in an alloy it also counts how the atoms share the space.", "Our own script averages the atoms' charges, and gives any maximum of the density on a bond between two like atoms of a non-metal or metalloid to those atoms.", "The remaining notes are on the crystal's structure and ground state.", "In a wide-gap oxide of Ti, V, Nb, Ta, Mo or W, the gap in r²SCAN is typically 0 to 15% below the measured edge of absorption, by our tests."], "values": {"mean_charges_e": {"Y": 2.34, "Mo": 2.79, "O": -1.09}, "charges_of_unlike_sites_e": {"O1": -1.13, "O2": -0.99, "O3": -1.16, "O4": -1.18, "O5": -1.02, "O6": -1.05}, "mean_basin_volumes_Å3": {"Y": 12.2, "Mo": 9.6, "O": 14.3}}, "structure": {"cell": {"a": 7.497, "b": 11.298, "c": 11.361, "beta": 109.1}, "sites": [["Y", "8f", 0.1667, 0.1229, 0.0907], ["Mo", "4e", 0, 0.8707, 0.25], ["Mo", "8f", 0.1487, 0.3886, 0.5598], ["O", "8f", 0.0523, 0.4622, 0.9144], ["O", "8f", 0.0526, 0.2823, 0.4462], ["O", "8f", 0.1282, 0.2079, 0.8907], ["O", "8f", 0.1368, 0.0454, 0.4569], ["O", "8f", 0.17, 0.04, 0.7199], ["O", "8f", 0.2363, 0.3139, 0.704]], "relaxed_in": "r²SCAN", "starting_structure": "a guess, made by putting other elements into another crystal's structure, and relaxing or resizing it with learned potentials"}, "ground_state": {"method": "r²SCAN", "program": "our DFT code", "energy_above_hull_meV_per_atom": 0, "magnetic_order": "none"}, "run_times": {"this_property": ["Our DFT code, r²SCAN single point with Bader charges (34 atoms, 96 k-points): 24 s on 16 vCPUs (AMD EPYC)."]}}